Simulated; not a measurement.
{"formula": "MgMn5P3", "space_group": "Cmcm", "property": "altermagnetism and spin splitting", "method": {"name": "r²SCAN", "program": "dft", "known_error": "Its classing of a given order agreed with a second analysis for all 137 antiferromagnets in our tests, so it is as sure as the calculated order and structure."}, "notes": ["These values belong to the calculated collinear order, which may well not be the real one, and another order would have others.", "The remaining notes are on the crystal's structure and ground state.", "r²SCAN can give a metal moments that are too large, or that the real one lacks, and can choose the wrong order.", "r²SCAN's large moments on Mn made several metals' volumes over 5% too large in our tests."], "caution": "The crystal's structure or ground state is in some doubt; see the notes after the results.", "values": {"is_altermagnet": false, "largest_spin_moment_within_a_sphere_μB": 3.4, "best_other_order_less_best_altermagnet_meV_per_magnetic_atom": -79}, "structure": {"cell": {"a": 3.8, "b": 12.853, "c": 11.295}, "sites": [["Mg", "4c", 0, 0.0999, 0.25], ["Mn", "4a", 0, 0, 0], ["Mn", "8f", 0, 0.1968, 0.56], ["Mn", "8f", 0, 0.4461, 0.1385], ["P", "4c", 0, 0.8838, 0.25], ["P", "8f", 0, 0.3773, 0.5593]], "relaxed_in": "r²SCAN", "starting_structure": "a guess, made by putting other elements into a known structure and scaling its cell"}, "ground_state": {"method": "r²SCAN", "program": "dft", "energy_above_hull_meV_per_atom": 163, "magnetic_order": "antiferromagnetic"}, "notes_on_the_results": {"notes": ["In the calculated order, spins are parallel out to 2.52 Å, and opposed in all of the Mn1–Mn3 pairs at 2.56 Å and in none of the Mn1–Mn2 pairs at 2.62 Å. An element's sites are numbered as they come in the structure. The real crystal's pattern can be another.", "It isn't an altermagnet, since a translation takes one spin's atoms to the other's, which makes the two spins' bands the same at every k-point. Of the orders that were searched, the best altermagnet lies 79 meV per Mn higher. That compares the best order of each sort on the structure and k-points of the search's rougher runs, and so leaves out what each gains by relaxing.", "The remaining notes are on the crystal's structure and ground state.", "The crystal's relaxation moved far from the starting structure."]}}